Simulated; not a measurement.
{"title": "Diffusion of Ti through V₂AlC, as an interstitial", "series": ["Guests in V₂AlC, between the sites", "Ti in conducting carbides, between the sites"], "method": "Plane-wave PAW DFT in our DFT code, in a neutral periodic cell of the ideal crystal, of fixed size, at 0 K, with no zero-point energy or spin–orbit coupling. The learned potential PET-OMat-S 1.0 proposed starting structures, and gives none of the values. r²SCAN relaxed them with quicker settings: a 2×2×2 k-mesh, a smearing of 0.2 eV, coarser grids, larger cores for a host's late metals, and plane waves that fade out around 390 eV. r²SCAN's energies are single points at those structures, on a 6×6×5 mesh (interpolated from a coarser one) with that cutoff at 390 eV and a search for lower electronic and magnetic states, and are extrapolated from a smearing of 0.1 eV to none. PBEsol, RPBE and optB86b-vdW gave single points on the coarse mesh, with spin only where r²SCAN has moments and with those structures stretched to each one's own lattice, and take r²SCAN's correction for the mesh. HSE06 did likewise at r²SCAN's lattice, for r²SCAN's lowest form and highest saddle alone, though a hybrid on so coarse a mesh is unreliable in a conductor.", "search": "The potential found 36 forms and tried 137 paths between them. r²SCAN then made 33 relaxations, screened the saddles that could matter by single points, and made 20 climbing-image elastic bands, from bent starts. No saddle's vibrations were calculated. The search lets the guest push out a host atom that stays near, but adds no other defect to the ideal crystal. This is diffusion through the perfect lattice, while in a real film grain boundaries are often much faster.", "definitions": "The migration barrier is the highest saddle of the lowest path found on which the guest can travel without end, over the defect's lowest form. The highest saddle over the guest's own element is the solution energy plus the barrier. The guest comes from hexagonal close-packed Ti. The host's formation energy takes its carbon from diamond. A relaxation volume is by how much the defect would swell the crystal at a fixed shape (which the bulk modulus also assumes), and directions are on the conventional cell's three axes.", "known_errors": "Interstitials' barriers in compounds haven't been checked against measurements. In tests, a final mesh 1.6 times as dense moved 9 barriers by 0.01 eV on average (0.4% of their size, and 0.03 eV at most), and 21 vacancies' formation energies by 0.03 eV on average (1.4% of their size, and 0.13 eV at most). Cells of twice the size moved 14 barriers by 0.09 eV on average (3.0% of their size, and 0.39 eV at most), and 12 vacancies' formation energies by 0.07 eV on average (2.3% of their size, and 0.29 eV at most). VASP in our DFT code's place moved 7 barriers by 0.01 eV on average (0.3% of their size, and 0.02 eV at most), and 4 vacancies' formation energies by 0.01 eV on average (0.3% of their size, and 0.02 eV at most). The search can miss a lower path or form. Of 53 routes that a test searched again, twice as hard and with other potentials, 4 ended with a saddle or a resting form over 0.1 eV lower, and 2 with one that much higher, by up to 23% of the barrier. ", "host": {"name": "V₂AlC", "structure": "layered MAX phase", "space_group": "P6_3/mmc (194)", "r²SCAN lattice constants, Å": [2.886, 2.886, 13.119], "r²SCAN bulk modulus, GPa": 185, "supercell": "128 sites, at least 11.54 Å from their images", "formation energy, eV per atom": {"r²SCAN": -0.62, "PBEsol": -0.58, "RPBE": -0.56, "optB86b-vdW": -0.57}}, "values": {"migration barrier, eV": {"r²SCAN": 1.41, "PBEsol": 1.17, "RPBE": 1.2, "optB86b-vdW": 1.2, "HSE06": 1.7}, "solution energy, eV": {"r²SCAN": 3.58, "PBEsol": 3.72, "RPBE": 3.49, "optB86b-vdW": 3.47}, "highest saddle over the guest's own element, eV": {"r²SCAN": 5.0, "PBEsol": 4.89, "RPBE": 4.69, "optB86b-vdW": 4.67}, "directions": "That barrier is for travel within the (0 0 1) plane or any equivalent.", "migration barrier in all three dimensions (an upper bound), eV": {"r²SCAN": 4.1, "PBEsol": 3.99, "RPBE": 3.86, "optB86b-vdW": 3.94}, "with the guest never resting on a host atom's site": {"lowest such form over the lowest of all, eV": {"r²SCAN": 0.84, "PBEsol": 0.67, "RPBE": 0.71, "optB86b-vdW": 0.71}, "migration barrier from that form, eV": {"r²SCAN": 0.82, "PBEsol": 0.71, "RPBE": 0.72, "optB86b-vdW": 0.71}}, "agreement": "r²SCAN, PBEsol, RPBE and optB86b-vdW put the migration barrier from 1.17 to 1.41 eV, a spread of 17% of r²SCAN's value."}, "rates": {"about": "Each is log₁₀ of a rate in s⁻¹, as ν exp(−E/kT) with that functional's energy. ν is 3 THz, the frequency in a sine-shaped well of the limiting hop's r²SCAN height, length and mass. That leaves out the entropy and the number of equivalent hops, which can add two or more decades, and an error of 0.1 eV is 0.75 decades at 400 °C.", "one interstitial's passages over the highest saddle": {"100 °C": {"r²SCAN": -6.6, "PBEsol": -3.3, "RPBE": -3.7, "optB86b-vdW": -3.7}, "400 °C": {"r²SCAN": 1.9, "PBEsol": 3.7, "RPBE": 3.5, "optB86b-vdW": 3.5}, "800 °C": {"r²SCAN": 5.8, "PBEsol": 7.0, "RPBE": 6.8, "optB86b-vdW": 6.9}}}, "the lowest form, in r²SCAN": {"form": "The guest is on a site of V, 0.11 Å from its centre. Empty or shared site: Al (3.9 Å from the guest). An atom of V (3.2 Å from the guest) lies off the sites, 2.23 Å from an atom of Al. An atom of Al (4.8 Å from the guest) lies off the sites, 2.23 Å from an atom of V.", "guest's nearest atoms' distances, Å": {"C": [2.08, 2.1, 2.1]}, "guest's moment, μB": 0.0, "relaxation volume, Å³": 18.3, "atoms around the guest (x y z from it, Å)": "C 1.45 -0.82 -1.24; C -1.48 -0.82 -1.24; C -0.01 1.71 -1.22; Al 1.42 1.05 2.08; Al -1.52 0.93 2.09; Al -0.26 -1.82 2.08; V 1.40 -2.49 -0.11; V -0.01 -1.62 -2.36; V 1.42 0.86 -2.34; V 2.87 0.03 -0.05; V -1.46 0.86 -2.34; V -2.91 0.01 -0.10; V -1.49 -2.51 -0.16; V -1.46 2.54 -0.10; V 1.43 2.56 -0.12; V 2.03 -1.43 2.06"}, "the highest saddle, in r²SCAN": {"on a hop in which": "the guest moves 1.99 Å, an atom of Al moves 1.66 Å and an atom of Al moves 1.47 Å", "guest's nearest atoms' distances, Å": {"Al": [2.37, 2.37, 2.58, 2.64], "V": [2.46, 2.46, 2.99, 2.99, 2.99, 3.0]}, "guest's moment, μB": 0.38, "relaxation volume, Å³": 19.7, "atoms around the guest (x y z from it, Å)": "Al 0.91 -2.19 0.00; Al -1.44 1.88 0.00; V 0.90 0.52 -2.23; V 0.90 0.52 2.23; Al -2.24 -1.29 0.00; Al 2.29 1.32 0.00; V -0.63 -2.00 -2.14; V -2.04 0.46 -2.14; V -0.63 -2.00 2.14; V -2.04 0.46 2.14; C -0.59 -0.34 -3.29; C -0.59 -0.34 3.29"}, "path": {"about": "Energies here are r²SCAN's with the quicker settings, over form A, which is the lowest with the final ones. These hops can be repeated without end, and each round advances the guest by 2.5 Å along [2 1 0] on average.", "forms": {"A": {"energy, eV": 0.0, "form": "The guest is on a site of V, 0.11 Å from its centre. Empty or shared site: Al (3.9 Å from the guest). An atom of V (3.2 Å from the guest) lies off the sites, 2.23 Å from an atom of Al. An atom of Al (4.8 Å from the guest) lies off the sites, 2.23 Å from an atom of V."}, "B": {"energy, eV": 0.47, "form": "The guest is on a site of Al, 0.07 Å from its centre. An atom of Al (3.2 Å from the guest) lies off the sites, 2.24 Å from an atom of Al."}, "C": {"energy, eV": 0.39, "form": "The guest is on a site of Al, 0.04 Å from its centre. An atom of Al (4.4 Å from the guest) lies off the sites, 2.27 Å from an atom of Al."}, "D": {"energy, eV": 0.79, "form": "The guest lies off the sites, 0.74 Å from the nearest. Empty or shared site: Al (0.7 Å from the guest). An atom of Al (2.3 Å from the guest) lies off the sites, 2.24 Å from an atom of Al."}}, "hops": [{"from": "B", "to": "C", "in which": "an atom of Al moves 1.37 Å and an atom of Al moves 1.17 Å", "top, eV": 0.54}, {"from": "C", "to": "D", "in which": "an atom of Al moves 1.64 Å and an atom of Al moves 1.53 Å", "top, eV": 0.84}, {"from": "D", "to": "D", "in which": "the guest moves 1.99 Å, an atom of Al moves 1.66 Å and an atom of Al moves 1.47 Å", "top, eV": 1.39}, {"from": "D", "to": "C", "in which": "an atom of Al moves 1.64 Å and an atom of Al moves 1.53 Å", "top, eV": 0.84}, {"from": "C", "to": "B", "in which": "an atom of Al moves 1.37 Å and an atom of Al moves 1.17 Å", "top, eV": 0.54}]}, "run_times": ["r²SCAN relaxation of the perfect supercell, in our DFT code (128 atoms): 65 s on 16 vCPUs (AMD EPYC).", "r²SCAN single points at the full cutoff, on the fine mesh with a search for lower electronic states, and on the coarse mesh, in our DFT code (128 atoms): 1,558 s on 16 vCPUs (AMD EPYC).", "single points in PBEsol, RPBE, optB86b-vdW, in our DFT code (128 atoms): 207 s on 8 vCPUs (AMD EPYC).", "relaxations of a reference crystal or molecule in each functional, in our DFT code, 10 runs (1 to 8 atoms): 4 to 51 s each on 8 vCPUs (AMD EPYC, Intel Xeon).", "a search for forms and paths with the learned potential PET-OMat-S 1.0, which only proposes structures, 2 runs (129 atoms): 1,729 to 2,368 s each on 8 vCPUs (Intel Xeon).", "a stretch of the search for the lowest path, which is many r²SCAN relaxations and elastic bands, in our DFT code (129 atoms): 1,537 s on one H100.", "r²SCAN single points at the full cutoff, on the fine mesh with a search for lower electronic states, and on the coarse mesh, in our DFT code, 8 runs (129 atoms): 38 to 62 s each on one H100.", "single points in PBEsol, RPBE, optB86b-vdW, in our DFT code (129 atoms): 164 s on one H100.", "single points in HSE06, in our DFT code (129 atoms): 990 s on one H100."]}